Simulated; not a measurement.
{"material": "P-31m Ta₂N(10-10) on F-43m SiC(110)", "family": "metals on semiconductors and insulators", "design": {"substrate": "SiC", "film": "Ta2N", "fit": 1}, "method": "One abrupt interface between two stoichiometric slabs in vacuum, at 0 K, with the film strained to the substrate. Indices are on the axes of each space group's standard setting. Each crystal was relaxed beforehand in r²SCAN+rVV10 in VASP. The learned potential PET-MAD ranked its faces and endings, and with D3 chose the arrangement, and but for magnetic metals and some other magnets set the film's thinning and inner displacements and each slab's far face, which DFT holds as they are. r²SCAN+rVV10 in our DFT code (PAW, 480 eV, dipole correction) relaxed up to 6 Å on each side of the interface, and the same atoms of each slab alone, for up to three pairs of endings. The values are those of the pair with the highest work of separation less the cost of its two cuts, which is the potential's less what the bare slabs gain in DFT. Band edges are those of the unstrained bulk crystals in HSE06, plus any spin–orbit shift from r²SCAN in VASP, lined up by the atoms' potentials in each slab's middle, and followed to the interface along any field there.", "check_against_measurements": {"summary": "The barriers were compared with published measurements on 249 pairs, whatever face was measured and with a pair's two barriers related by its measured gap, and were 0.45 eV off for electrons and 0.53 for holes (root mean square), with the largest misses on wide gaps. Their differences between two substrates under one metal beat predicting none, though for electrons only narrowly without the gaps of over 5 eV, but those between two metals on one substrate didn't: they were 0.44 eV off against 0.38, though 70% of those measured at 0.2 eV or more had the right sign. The works were compared with those of 62 pairs, mostly from liquid drops on ceramics or glass and then raised by 28% (the median by which the solid metals' calculated surface energies exceed their liquids' measured surface tensions), and were 0.76 J/m² too high on average, most of all on nitrides, SiC and diamond, and their differences were worse than predicting none (1.04 against 0.54 J/m²). The dipole is unchecked. Where two metals' barriers were calculated to differ by 0.65 eV or more, the measured difference was typically a third of that, so a ranking of metals is the calculation's, and may not hold in real contacts. The 25 electron barriers that were calculated at 0.6 eV or less, with 1.5 eV or more for holes, were 0.5 eV too low on average. About a fifth of the library was added after this comparison: most of its magnets, ordered alloys and semimetals, every crystal of over 24 atoms, and those with Pr, Nd or a noble gas. Eleven electron barriers with those metals, seven of them Cr's, were then 0.77 eV off, or 0.43 without Cr on BN, which was 2.2 eV too low. Three more were stopped unfinished.", "properties": {"electron barrier": {"bar": "missed, with an error in a change of substrate of 0.63 eV, against a bar of 0.40 and 1.31 for predicting no change", "least_change_taken_as_resolved": "0.65 eV"}, "hole barrier": {"bar": "missed, with an error in a change of substrate of 0.80 eV, against a bar of 0.40 and 1.71 for predicting no change", "least_change_taken_as_resolved": "0.8 eV"}}, "failed": {"a barrier's change between two metals on one substrate": "an error of 0.44 eV, against a bar of 0.40 and 0.38 for predicting no change", "work of separation": "an error in a change of 1.04 J/m², against a bar of 0.45 and 0.54 for predicting no change"}}, "known_limit": "Against measurements of liquid metals on crystals with a gap, this method's works of separation did worse than predicting no change. They are those of ideal, clean faces, and can be many times the measured ones, above all on diamond, SiC and nitrides. Our DFT code often warns that a k-mesh, which is shifted off Γ, lacks the crystal's symmetry. For 107 bulk crystals with that warning, the HSE06 gaps were within 0.1 eV of VASP's. Its effect on the slabs is untested.", "warnings": ["Nothing tests how far the two crystals would react in time, or whether this interface could be grown. Other faces, endings or oxygen contents can give very different values."], "caution": "Some of these results are doubtful; see the notes after them.", "substrate": {"formula": "SiC", "space_group": "F-43m", "lattice_lengths_A": [4.35, 4.35, 4.35], "face": "(110)", "cells_in_the_ending": 1, "outer_planes_before_relaxing": "SiC, SiC at 1.5 Å", "on_the_relaxed_bare_face": "each element's outermost atom lies at a depth of 0.0 Å for C and 0.2 Å for Si", "hse06_gap_eV": 2.22, "r2scan_rvv10_gap_without_spin_orbit_coupling_eV": 1.68, "spin_orbit_coupling_included": false, "bare_ionisation_energy_eV": 6.71, "bare_electron_affinity_eV": 4.49}, "film": {"formula": "Ta2N", "space_group": "P-31m", "lattice_lengths_A": [5.279, 5.279, 4.923], "face": "(10-10)", "cells_in_the_ending": 1, "outer_planes_before_relaxing": "Ta₂N, Ta₂N at 1.5 Å", "on_the_relaxed_bare_face": "each element's outermost atom lies at a depth of 0.0 Å for N and 0.1 Å for Ta", "note": "The lattice lengths are the unstrained crystal's, and the bare levels the strained film's.", "bare_work_function_eV": 4.27}, "fit": "3 cells of Ta₂N(10-10) on 6 of SiC(110), with [1-210] along [1-1-2], in 80.3 Å² and 225 atoms; the film is strained by +2.0% and +0.9% in the plane and −1.4% along its normal", "values": {"electron_barrier_eV": 0.88, "hole_barrier_eV": 1.34, "work_of_separation_J_per_m2": 3.64, "shortest_distance_across_A": 1.89, "interface_dipole_eV": -1.1}, "standard_errors": {}, "definitions": {"electron_barrier_eV": "The substrate's conduction edge less the Fermi level.", "hole_barrier_eV": "The Fermi level less the substrate's valence edge.", "work_of_separation_J_per_m2": "The energy to part the interface into two relaxed slabs, with the film still strained.", "shortest_distance_across_A": "The shortest distance between an atom of the substrate and one of the film.", "interface_dipole_eV": "How far joining raises the film's levels against the substrate's, from where a common vacuum level puts them."}, "search": ["the learned potential PET-MAD, with D3's dispersion, relaxed 32 placings, and has a work of separation of 3.73 J/m² for this one", "SiC ends, before relaxing and in one cell of its face, in SiC, SiC at 1.5 Å", "Ta₂N ends, before relaxing and in one cell of its face, in Ta₂N, Ta₂N at 1.5 Å"], "other_endings": [], "bonding": "shortest distance across 1.89 Å (N–Si, the film's atom first); contacts within 1.17 times their covalent radii and 0.7 Å of both atoms' shortest: N–Si 1.2 per nm² at 1.89 Å, Ta–C 10.0 per nm² at 2.20–2.72 Å, Ta–Si 10.0 per nm² at 2.55–3.20 Å", "structure": {"cell_A": [[3.076, 4.35, 0.0], [-12.305, 8.701, 0.0], [0.0, 0.0, 44.8]], "symbols": "Si C Si C Si C Si C Si C Si C Si C Si C Si C Si C Si C Si C Si C Si C Si C Si C Si C Si C Si C Si C Si C Si C Si C Si C Si C Si C Si C Si C Si C Si C Si C Si C Si C Si C Si C Si C Si C Si C Si C Si C Si C Si C Si C Si C Si C Si C Si C Si C Si C Si C Si C Si C Si C Si C Si C Si C Si C Si C Si C Si C Si C Si C Si C Si C Si C Si C Si C Si C Si C Si C Si C Si C Ta Ta N Ta Ta N Ta Ta N Ta Ta N Ta Ta N Ta Ta N Ta Ta N Ta Ta N Ta Ta N Ta Ta N Ta Ta N Ta Ta N Ta Ta N Ta Ta N Ta Ta N Ta Ta N Ta Ta N Ta Ta N Ta Ta N Ta Ta N Ta Ta N Ta Ta N Ta Ta N Ta Ta N Ta Ta N Ta Ta N Ta Ta N", "substrate_atoms": 144, "positions_from_the_learned_potential_A": [[-7.69, 10.65, 7.24], [-9.23, 9.83, 7.0], [-9.23, 8.7, 8.47], [-10.77, 7.64, 8.51], [-7.69, 10.87, 10.08], [-9.23, 9.79, 10.05], [-9.23, 8.7, 11.6], [-10.77, 7.62, 11.6], [-7.69, 10.88, 13.13], [-9.23, 9.79, 13.13], [-9.23, 8.7, 14.67], [-10.77, 7.61, 14.67], [-7.69, 10.88, 16.21], [-9.23, 9.79, 16.21], [-9.23, 8.7, 17.75], [-10.77, 7.61, 17.75], [-7.7, 10.89, 19.29], [-9.23, 9.8, 19.29], [-9.23, 8.71, 20.83], [-10.77, 7.62, 20.85], [-7.66, 10.87, 22.39], [-9.21, 9.77, 22.39], [-9.11, 8.6, 23.94], [-7.57, 11.81, 24.01], [-4.62, 6.3, 7.24], [-6.15, 5.48, 7.0], [-6.15, 4.35, 8.47], [-4.62, 7.64, 8.51], [-4.62, 6.52, 10.08], [-6.15, 5.43, 10.05], [-6.15, 4.35, 11.6], [-4.62, 7.62, 11.6], [-4.61, 6.53, 13.13], [-6.15, 5.44, 13.13], [-6.15, 4.35, 14.67], [-4.61, 7.61, 14.67], [-4.61, 6.53, 16.21], [-6.15, 5.44, 16.21], [-6.15, 4.35, 17.75], [-4.61, 7.61, 17.75], [-4.61, 6.53, 19.28], [-6.15, 5.45, 19.27], [-6.14, 4.35, 20.79], [-4.61, 7.64, 20.8], [-4.62, 6.57, 22.35], [-6.15, 5.5, 22.27], [-6.23, 4.45, 23.81], [-4.61, 7.61, 23.94], [-7.69, 6.3, 7.24], [-6.15, 9.83, 7.0], [-6.15, 8.7, 8.47], [-7.69, 7.64, 8.51], [-7.69, 6.52, 10.08], [-6.15, 9.79, 10.05], [-6.15, 8.7, 11.6], [-7.69, 7.62, 11.6], [-7.69, 6.53, 13.13], [-6.15, 9.79, 13.13], [-6.15, 8.7, 14.67], [-7.69, 7.61, 14.67], [-7.69, 6.53, 16.21], [-6.15, 9.79, 16.21], [-6.15, 8.7, 17.75], [-7.69, 7.61, 17.75], [-7.68, 6.54, 19.26], [-6.15, 9.82, 19.25], [-6.13, 8.73, 20.76], [-7.68, 7.66, 20.76], [-7.65, 6.59, 22.28], [-6.09, 9.86, 22.24], [-6.09, 8.74, 23.69], [-7.53, 7.65, 23.75], [-1.54, 6.3, 7.24], [-3.08, 5.48, 7.0], [-3.08, 4.35, 8.47], [-4.62, 3.29, 8.51], [-1.54, 6.52, 10.08], [-3.08, 5.43, 10.05], [-3.08, 4.35, 11.6], [-4.62, 3.27, 11.6], [-1.54, 6.53, 13.13], [-3.08, 5.44, 13.13], [-3.08, 4.35, 14.67], [-1.54, 7.61, 14.67], [-1.54, 6.53, 16.21], [-3.08, 5.44, 16.21], [-3.08, 4.35, 17.75], [-1.54, 7.61, 17.75], [-1.54, 6.51, 19.27], [-3.07, 5.43, 19.27], [-3.09, 4.33, 20.78], [-1.54, 7.6, 20.78], [-1.6, 6.52, 22.32], [-3.13, 5.46, 22.26], [-3.25, 4.35, 23.74], [-1.72, 7.67, 23.74], [-10.77, 10.65, 7.24], [-0.0, 1.13, 7.0], [-0.0, 0.0, 8.47], [1.54, 3.29, 8.51], [-10.77, 10.87, 10.08], [-0.0, 1.08, 10.05], [-0.0, 0.0, 11.6], [1.54, 3.27, 11.6], [-10.77, 10.88, 13.13], [0.0, 1.09, 13.13], [-12.3, 8.7, 14.67], [1.54, 3.26, 14.67], [-10.77, 10.88, 16.21], [0.0, 1.09, 16.21], [-9.23, 13.05, 17.75], [1.54, 3.26, 17.75], [1.53, 2.18, 19.31], [-0.0, 1.08, 19.32], [-9.24, 13.04, 20.88], [1.53, 3.24, 20.89], [-10.75, 10.84, 22.46], [0.0, 1.04, 22.5], [-9.11, 12.89, 23.99], [1.57, 3.17, 24.03], [-1.54, 1.95, 7.24], [-0.0, 5.48, 7.0], [-0.0, 4.35, 8.47], [-1.54, 3.29, 8.51], [-1.54, 2.17, 10.08], [-0.0, 5.43, 10.05], [-0.0, 4.35, 11.6], [-1.54, 3.27, 11.6], [-1.54, 2.18, 13.13], [0.0, 5.44, 13.13], [0.0, 4.35, 14.67], [-1.54, 3.26, 14.67], [-1.54, 2.18, 16.21], [0.0, 5.44, 16.21], [0.0, 4.35, 17.75], [-1.54, 3.26, 17.75], [-1.54, 2.16, 19.3], [-0.0, 5.42, 19.3], [-0.01, 4.33, 20.85], [-1.54, 3.23, 20.86], [-1.57, 2.15, 22.46], [-0.04, 5.43, 22.38], [-0.09, 4.27, 23.85], [-1.69, 3.31, 23.91], [-2.15, 4.27, 37.66], [-2.75, 7.0, 37.66], [-3.99, 3.47, 37.8], [-4.52, 4.96, 36.32], [-0.38, 6.32, 36.31], [-0.4, 4.19, 36.41], [-2.98, 7.08, 34.82], [-1.92, 4.2, 34.82], [-3.99, 3.46, 34.81], [-0.39, 6.37, 33.3], [-4.51, 4.91, 33.3], [-2.45, 5.64, 33.3], [-2.97, 7.12, 31.8], [-1.93, 4.17, 31.8], [-1.94, 2.02, 31.8], [-4.52, 4.94, 30.28], [-0.42, 6.39, 30.34], [-2.48, 5.67, 30.3], [-1.9, 4.19, 28.87], [-3.0, 7.09, 28.72], [-4.01, 3.5, 28.81], [-4.54, 4.94, 27.24], [-0.3, 6.34, 27.41], [-0.36, 4.18, 27.37], [-2.66, 6.92, 25.65], [-1.93, 4.13, 25.91], [-3.88, 3.38, 26.04], [-6.25, 7.17, 37.66], [-6.85, 9.9, 37.66], [-8.09, 6.37, 37.8], [-8.62, 7.86, 36.32], [-4.48, 9.22, 36.31], [-4.5, 7.09, 36.41], [-7.08, 9.98, 34.82], [-6.02, 7.1, 34.82], [-8.09, 6.36, 34.81], [-4.49, 9.27, 33.3], [-8.61, 7.81, 33.3], [-6.55, 8.54, 33.3], [-7.07, 10.02, 31.8], [-6.03, 7.07, 31.8], [-6.04, 4.92, 31.8], [-8.59, 7.8, 30.29], [-4.49, 9.24, 30.25], [-6.53, 8.53, 30.27], [-6.03, 7.08, 28.7], [-7.08, 10.0, 28.77], [-8.09, 6.34, 28.74], [-8.64, 7.88, 27.27], [-4.51, 9.19, 27.2], [-4.49, 7.06, 27.03], [-7.08, 10.15, 25.74], [-6.31, 7.0, 25.63], [-8.22, 6.34, 25.91], [-10.35, 10.07, 37.66], [1.36, 4.1, 37.66], [0.11, 0.57, 37.8], [-0.42, 2.06, 36.32], [-8.58, 12.12, 36.31], [-8.6, 9.99, 36.41], [1.12, 4.18, 34.82], [-10.12, 10.0, 34.82], [0.12, 0.56, 34.81], [-8.59, 12.17, 33.3], [-0.4, 2.01, 33.3], [1.66, 2.74, 33.3], [1.13, 4.22, 31.8], [-10.13, 9.97, 31.8], [-10.14, 7.82, 31.8], [-0.4, 2.01, 30.33], [-8.58, 12.15, 30.31], [1.67, 2.72, 30.34], [-10.1, 10.01, 28.8], [1.16, 4.18, 28.88], [0.15, 0.58, 28.83], [-0.38, 2.02, 27.33], [-8.55, 12.2, 27.33], [-8.63, 10.04, 27.22], [1.27, 4.14, 26.01], [-10.3, 10.2, 25.86], [0.11, 0.61, 25.66]], "relaxed_positions_A": [[-7.69, 10.65, 7.24], [-9.23, 9.83, 7.0], [-9.23, 8.7, 8.47], [-10.77, 7.64, 8.51], [-7.69, 10.87, 10.08], [-9.23, 9.79, 10.05], [-9.23, 8.7, 11.6], [-10.77, 7.62, 11.6], [-7.69, 10.88, 13.13], [-9.23, 9.79, 13.13], [-9.23, 8.7, 14.67], [-10.77, 7.61, 14.67], [-7.69, 10.88, 16.21], [-9.23, 9.79, 16.21], [-9.23, 8.7, 17.75], [-10.77, 7.61, 17.75], [-7.7, 10.89, 19.29], [-9.24, 9.8, 19.29], [-9.24, 8.71, 20.83], [-10.78, 7.61, 20.85], [-7.68, 10.86, 22.4], [-9.21, 9.75, 22.4], [-9.13, 8.6, 23.98], [-7.6, 11.79, 24.02], [-4.62, 6.3, 7.24], [-6.15, 5.48, 7.0], [-6.15, 4.35, 8.47], [-4.62, 7.64, 8.51], [-4.62, 6.52, 10.08], [-6.15, 5.43, 10.05], [-6.15, 4.35, 11.6], [-4.62, 7.62, 11.6], [-4.61, 6.53, 13.13], [-6.15, 5.44, 13.13], [-6.15, 4.35, 14.67], [-4.61, 7.61, 14.67], [-4.61, 6.53, 16.21], [-6.15, 5.44, 16.21], [-6.15, 4.35, 17.75], [-4.61, 7.61, 17.75], [-4.61, 6.52, 19.28], [-6.15, 5.45, 19.28], [-6.15, 4.34, 20.79], [-4.62, 7.63, 20.81], [-4.63, 6.56, 22.36], [-6.17, 5.49, 22.3], [-6.25, 4.39, 23.78], [-4.64, 7.6, 23.94], [-7.69, 6.3, 7.24], [-6.15, 9.83, 7.0], [-6.15, 8.7, 8.47], [-7.69, 7.64, 8.51], [-7.69, 6.52, 10.08], [-6.15, 9.79, 10.05], [-6.15, 8.7, 11.6], [-7.69, 7.62, 11.6], [-7.69, 6.53, 13.13], [-6.15, 9.79, 13.13], [-6.15, 8.7, 14.67], [-7.69, 7.61, 14.67], [-7.69, 6.53, 16.21], [-6.15, 9.79, 16.21], [-6.15, 8.7, 17.75], [-7.69, 7.61, 17.75], [-7.69, 6.54, 19.27], [-6.15, 9.81, 19.25], [-6.14, 8.72, 20.76], [-7.68, 7.65, 20.77], [-7.66, 6.59, 22.29], [-6.1, 9.86, 22.24], [-6.12, 8.78, 23.71], [-7.54, 7.63, 23.77], [-1.54, 6.3, 7.24], [-3.08, 5.48, 7.0], [-3.08, 4.35, 8.47], [-4.62, 3.29, 8.51], [-1.54, 6.52, 10.08], [-3.08, 5.43, 10.05], [-3.08, 4.35, 11.6], [-4.62, 3.27, 11.6], [-1.54, 6.53, 13.13], [-3.08, 5.44, 13.13], [-3.08, 4.35, 14.67], [-1.54, 7.61, 14.67], [-1.54, 6.53, 16.21], [-3.08, 5.44, 16.21], [-3.08, 4.35, 17.75], [-1.54, 7.61, 17.75], [-1.54, 6.51, 19.27], [-3.07, 5.43, 19.27], [-3.09, 4.32, 20.8], [-1.54, 7.59, 20.8], [-1.6, 6.51, 22.34], [-3.13, 5.46, 22.28], [-3.24, 4.34, 23.74], [-1.72, 7.66, 23.77], [-10.77, 10.65, 7.24], [-0.0, 1.13, 7.0], [-0.0, 0.0, 8.47], [1.54, 3.29, 8.51], [-10.77, 10.87, 10.08], [-0.0, 1.08, 10.05], [-0.0, 0.0, 11.6], [1.54, 3.27, 11.6], [-10.77, 10.88, 13.13], [0.0, 1.09, 13.13], [-12.3, 8.7, 14.67], [1.54, 3.26, 14.67], [-10.77, 10.88, 16.21], [0.0, 1.09, 16.21], [-9.23, 13.05, 17.75], [1.54, 3.26, 17.75], [1.53, 2.18, 19.32], [-0.0, 1.08, 19.33], [-9.23, 13.04, 20.89], [1.53, 3.24, 20.9], [-10.75, 10.84, 22.47], [0.01, 1.05, 22.52], [-9.09, 12.9, 24.02], [1.57, 3.19, 24.06], [-1.54, 1.95, 7.24], [-0.0, 5.48, 7.0], [-0.0, 4.35, 8.47], [-1.54, 3.29, 8.51], [-1.54, 2.17, 10.08], [-0.0, 5.43, 10.05], [-0.0, 4.35, 11.6], [-1.54, 3.27, 11.6], [-1.54, 2.18, 13.13], [0.0, 5.44, 13.13], [0.0, 4.35, 14.67], [-1.54, 3.26, 14.67], [-1.54, 2.18, 16.21], [0.0, 5.44, 16.21], [0.0, 4.35, 17.75], [-1.54, 3.26, 17.75], [-1.54, 2.16, 19.31], [-0.0, 5.42, 19.3], [-0.01, 4.33, 20.85], [-1.54, 3.23, 20.87], [-1.57, 2.15, 22.47], [-0.03, 5.42, 22.4], [-0.1, 4.24, 23.85], [-1.7, 3.31, 23.91], [-2.12, 4.33, 37.72], [-2.72, 7.07, 37.71], [-3.96, 3.53, 37.85], [-4.5, 5.02, 36.37], [-0.35, 6.39, 36.37], [-0.37, 4.26, 36.46], [-2.96, 7.15, 34.87], [-1.89, 4.27, 34.87], [-3.96, 3.53, 34.87], [-0.37, 6.44, 33.35], [-4.48, 4.98, 33.35], [-2.42, 5.71, 33.35], [-2.94, 7.18, 31.86], [-1.91, 4.23, 31.86], [-1.91, 2.08, 31.86], [-4.5, 5.0, 30.34], [-0.39, 6.45, 30.39], [-2.45, 5.73, 30.35], [-1.88, 4.25, 28.9], [-2.97, 7.16, 28.79], [-3.97, 3.55, 28.86], [-4.51, 4.98, 27.31], [-0.3, 6.42, 27.4], [-0.36, 4.27, 27.37], [-2.65, 7.02, 25.7], [-1.9, 4.21, 25.91], [-3.87, 3.48, 26.06], [-6.23, 7.23, 37.72], [-6.82, 9.97, 37.71], [-8.06, 6.43, 37.85], [-8.6, 7.92, 36.37], [-4.45, 9.29, 36.37], [-4.48, 7.16, 36.46], [-7.06, 10.05, 34.87], [-5.99, 7.17, 34.87], [-8.06, 6.43, 34.87], [-4.47, 9.34, 33.35], [-8.58, 7.88, 33.35], [-6.52, 8.61, 33.35], [-7.04, 10.08, 31.86], [-6.01, 7.13, 31.86], [-6.01, 4.98, 31.86], [-8.57, 7.88, 30.35], [-4.47, 9.32, 30.33], [-6.52, 8.59, 30.32], [-6.0, 7.14, 28.76], [-7.07, 10.07, 28.82], [-8.07, 6.41, 28.81], [-8.66, 7.92, 27.32], [-4.47, 9.27, 27.27], [-4.47, 7.12, 27.1], [-6.98, 10.03, 25.87], [-6.3, 7.18, 25.68], [-8.17, 6.42, 25.98], [-10.33, 10.13, 37.72], [1.38, 4.17, 37.71], [0.14, 0.63, 37.85], [-0.4, 2.12, 36.37], [-8.55, 12.19, 36.37], [-8.58, 10.06, 36.46], [1.15, 4.25, 34.87], [-10.1, 10.07, 34.87], [0.14, 0.63, 34.87], [-8.57, 12.24, 33.35], [-0.38, 2.08, 33.35], [1.68, 2.81, 33.35], [1.16, 4.28, 31.86], [-10.11, 10.03, 31.86], [-10.12, 7.88, 31.86], [-0.38, 2.08, 30.37], [-8.55, 12.22, 30.35], [1.69, 2.79, 30.37], [-10.09, 10.08, 28.83], [1.16, 4.27, 28.91], [0.15, 0.64, 28.86], [-0.38, 2.08, 27.35], [-8.53, 12.27, 27.33], [-8.61, 10.1, 27.24], [1.26, 4.2, 26.03], [-10.25, 10.26, 25.9], [0.15, 0.65, 25.72]], "largest_force_eV_per_A": 0.057}, "notes_on_the_results": {"warnings": ["Alone, the slab of SiC has states deep in its gap, as a face that isn't fully reconstructed does. Its bare levels, the dipole and the work may therefore be far from a real surface's, and so may the line-up where the crystals hardly bond."]}, "run_times": ["structure search with the learned potential PET-MAD and D3 (225 atoms): 588 s on 16 vCPUs (AMD EPYC).", "r²SCAN+rVV10 potentials and edges of a bulk crystal in our DFT code (2 atoms): 6 s on 16 vCPUs (Intel Xeon).", "HSE06 band edges of a bulk crystal in our DFT code (2 atoms): 8 s on 16 vCPUs (Intel Xeon).", "r²SCAN+rVV10 relaxation of a slab in our DFT code, 3 runs (81 to 225 atoms): 86 to 852 s each on 16 vCPUs (AMD EPYC).", "r²SCAN+rVV10 single point of a slab in our DFT code, 3 runs (81 to 225 atoms): 56 to 286 s each on 16 vCPUs (AMD EPYC)."]}